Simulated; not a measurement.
{"material": "P-3m1 Mg₃Sb₂(0001) on Fm-3m HfO₂(111)", "family": "junctions of semiconductors and insulators", "design": {"substrate": "HfO2 Fm-3m", "film": "Mg3Sb2", "fit": 1}, "method": "One abrupt interface between two stoichiometric slabs in vacuum, at 0 K, with the film strained to the substrate. Indices are on the axes of each space group's standard setting. Each crystal was relaxed beforehand in r²SCAN+rVV10 in VASP. The learned potential PET-MAD ranked its faces and endings, and with D3 chose the arrangement, and but for magnetic metals and some other magnets set the film's thinning and inner displacements and each slab's far face, which DFT holds as they are. r²SCAN+rVV10 in our DFT code (PAW, 480 eV, dipole correction) relaxed up to 6 Å on each side of the interface, and the same atoms of each slab alone, for up to three pairs of endings. The values are those of the pair with the highest work of separation less the cost of its two cuts, which is the potential's less what the bare slabs gain in DFT. Band edges are those of the unstrained bulk crystals in HSE06, plus any spin–orbit shift from r²SCAN in VASP, lined up by the atoms' potentials in each slab's middle, and followed to the interface along any field there.", "check_against_measurements": {"summary": "The valence offsets were compared with published measurements on 103 pairs, whatever face was measured, and the conduction offsets on 40, many of them derived from measured gaps. They were 0.91 and 0.93 eV off (root mean square). Half of the valence offsets were within 0.38 eV, but 19 missed by over 1 eV, and the worst by 3.9 eV. Sorted afterwards, those with a face that is said to be made neutral by a partly filled plane, or with a warning of a field, did no better than predicting no change, and those with a gap of over 6 eV were about 1.2 eV off. The work and the dipole are unchecked. About a fifth of the library was added after this comparison: most of its magnets, ordered alloys and semimetals, every crystal of over 24 atoms, and those with Pr, Nd or a noble gas.", "properties": {"valence offset": {"bar": "missed, with a mean error in a change of 0.92 eV, against a bar of 0.35 and 1.76 for predicting no change", "least_change_taken_as_resolved": "0.95 eV"}, "conduction offset": {"bar": "missed, with a mean error in a change of 0.70 eV, against a bar of 0.35 and 1.42 for predicting no change", "least_change_taken_as_resolved": "0.95 eV"}}}, "known_limit": "Our DFT code often warns that a k-mesh, which is shifted off Γ, lacks the crystal's symmetry. For 107 bulk crystals with that warning, the HSE06 gaps were within 0.1 eV of VASP's. Its effect on the slabs is untested.", "warnings": ["Nothing tests how far the two crystals would react in time, or whether this interface could be grown. Other faces, endings or oxygen contents can give very different values."], "caution": "Some of these results are doubtful; see the notes after them.", "substrate": {"formula": "HfO2", "space_group": "Fm-3m", "lattice_lengths_A": [5.038, 5.038, 5.038], "face": "(111)", "cells_in_the_ending": 1, "outer_planes_before_relaxing": "O, Hf at 0.7 Å, O at 1.5 Å, O at 2.9 Å", "on_the_relaxed_bare_face": "each element's outermost atom lies at a depth of 0.0 Å for O and 0.8 Å for Hf", "hse06_gap_eV": 5.43, "r2scan_rvv10_gap_without_spin_orbit_coupling_eV": 4.29, "spin_orbit_coupling_included": true, "bare_ionisation_energy_eV": 7.87, "bare_electron_affinity_eV": 2.43}, "film": {"formula": "Mg3Sb2", "space_group": "P-3m1", "lattice_lengths_A": [4.559, 4.559, 7.203], "face": "(0001)", "cells_in_the_ending": 1, "outer_planes_before_relaxing": "Mg, Sb at 1.0 Å, Mg at 2.6 Å", "on_the_relaxed_bare_face": "each element's outermost atom lies at a depth of 0.0 Å for Mg and 0.4 Å for Sb", "note": "The lattice lengths are the unstrained crystal's, and the bare levels the strained film's.", "hse06_gap_eV": 0.52, "r2scan_rvv10_gap_without_spin_orbit_coupling_eV": 0.54, "spin_orbit_coupling_included": true, "bare_ionisation_energy_eV": 3.68, "bare_electron_affinity_eV": 3.16}, "fit": "4 cells of Mg₃Sb₂(0001) on 7 of HfO₂(111), with [2-1-10] along [2-31], in 76.9 Å² and 227 atoms; the film is strained by +3.4% and +3.4% in the plane and −1.9% along its normal", "values": {"valence_offset_eV": 4.56, "conduction_offset_eV": -0.35, "work_of_separation_J_per_m2": 0.79, "shortest_distance_across_A": 1.96, "interface_dipole_eV": 0.38, "alignment": "straddling (type I), with the lower conduction edge in Mg₃Sb₂ and the higher valence edge in Mg₃Sb₂"}, "standard_errors": {}, "definitions": {"valence_offset_eV": "The film's valence edge less the substrate's.", "conduction_offset_eV": "The film's conduction edge less the substrate's.", "work_of_separation_J_per_m2": "The energy to part the interface into two relaxed slabs, with the film still strained.", "shortest_distance_across_A": "The shortest distance between an atom of the substrate and one of the film.", "interface_dipole_eV": "How far joining raises the film's levels against the substrate's, from where a common vacuum level puts them."}, "search": ["the learned potential PET-MAD, with D3's dispersion, relaxed 32 placings, and has a work of separation of 1.06 J/m² for this one", "HfO₂ ends, before relaxing and in one cell of its face, in O, Hf at 0.7 Å, O at 1.5 Å, O at 2.9 Å", "Mg₃Sb₂ ends, before relaxing and in one cell of its face, in Mg, Sb at 1.0 Å, Mg at 2.6 Å"], "other_endings": [], "bonding": "shortest distance across 1.96 Å (Mg–O, the film's atom first); contacts within 1.17 times their covalent radii and 0.7 Å of both atoms' shortest: Mg–O 5.2 per nm² at 1.96–2.05 Å, Sb–Hf 2.6 per nm² at 3.11–3.26 Å", "structure": {"cell_A": [[-1.781, 9.255, 0.0], [-7.125, -6.17, 0.0], [0.0, 0.0, 61.44]], "symbols": "O Hf O O Hf O O Hf O O Hf O O Hf O O Hf O O Hf O O Hf O O Hf O O Hf O O Hf O O Hf O O Hf O O Hf O O Hf O O Hf O O Hf O O Hf O O Hf O O Hf O O Hf O O Hf O O Hf O O Hf O O Hf O O Hf O O Hf O O Hf O O Hf O O Hf O O Hf O O Hf O O Hf O O Hf O O Hf O O Hf O O Hf O O Hf O O Hf O O Hf O O Hf O O Hf O O Hf O O Hf O O Hf O O Hf O O Hf O O Hf O O Hf O Mg Sb Mg Sb Mg Mg Sb Mg Sb Mg Mg Sb Mg Sb Mg Mg Sb Mg Sb Mg Mg Sb Mg Sb Mg Mg Sb Mg Sb Mg Mg Sb Mg Sb Mg Mg Sb Mg Sb Mg Mg Sb Mg Sb Mg Mg Sb Mg Sb Mg Mg Sb Mg Sb Mg Mg Sb Mg Sb Mg Mg Sb Mg Sb Mg Mg Sb Mg Sb Mg Mg Sb Mg Sb Mg Mg Sb Mg Sb Mg", "substrate_atoms": 147, "positions_from_the_learned_potential_A": [[-5.34, -1.03, 6.95], [-5.35, -3.09, 7.75], [-3.56, -2.06, 8.48], [-5.34, -3.09, 9.88], [-3.57, -2.06, 10.62], [-5.34, -1.03, 11.35], [-3.56, -2.06, 12.82], [-5.34, -1.03, 13.54], [-5.34, -3.09, 14.27], [-5.34, -1.03, 15.73], [-5.34, -3.09, 16.45], [-3.56, -2.06, 17.18], [-5.34, -3.09, 18.63], [-3.56, -2.06, 19.36], [-5.34, -1.03, 20.09], [-3.57, -2.03, 21.54], [-5.34, -1.05, 22.29], [-5.17, -3.18, 23.12], [-5.36, -1.16, 24.55], [-5.39, -3.14, 25.26], [-3.24, -1.65, 26.23], [-7.12, 2.06, 6.95], [-7.13, -0.01, 7.75], [-5.34, 1.03, 8.48], [-7.12, -0.0, 9.88], [-5.35, 1.03, 10.62], [-7.12, 2.06, 11.35], [-5.34, 1.03, 12.82], [-7.12, 2.06, 13.54], [-7.12, 0.0, 14.27], [-7.12, 2.06, 15.73], [-7.12, 0.0, 16.45], [-5.34, 1.03, 17.18], [-7.12, 0.0, 18.63], [-5.34, 1.03, 19.36], [-7.12, 2.06, 20.09], [-5.37, 1.06, 21.66], [-7.12, 2.1, 22.28], [-7.16, -0.04, 23.12], [-7.06, 2.1, 24.45], [-7.14, 0.05, 25.18], [-5.34, 0.96, 25.94], [-3.56, 2.06, 6.95], [-3.57, -0.01, 7.75], [-1.78, 1.03, 8.48], [-3.56, -0.0, 9.88], [-1.79, 1.03, 10.62], [-3.56, 2.06, 11.35], [-1.78, 1.03, 12.82], [-3.56, 2.06, 13.54], [-3.56, 0.0, 14.27], [-3.56, 2.06, 15.73], [-3.56, 0.0, 16.45], [-1.78, 1.03, 17.18], [-3.56, 0.0, 18.63], [-1.78, 1.03, 19.36], [-3.56, 2.06, 20.09], [-1.79, 1.03, 21.6], [-3.56, 2.07, 22.23], [-3.59, -0.04, 23.04], [-3.64, 2.09, 24.33], [-3.6, 0.05, 25.12], [-1.8, 1.0, 25.73], [-5.34, 5.14, 6.95], [-5.35, 3.08, 7.75], [-3.56, 4.11, 8.48], [-5.34, 3.08, 9.88], [-3.57, 4.11, 10.62], [-5.34, 5.14, 11.35], [-3.56, 4.11, 12.82], [-5.34, 5.14, 13.54], [-5.34, 3.09, 14.27], [-5.34, 5.14, 15.73], [-5.34, 3.09, 16.45], [-3.56, 4.11, 17.18], [-5.34, 3.09, 18.63], [-3.56, 4.11, 19.36], [-5.34, 5.14, 20.09], [-3.54, 4.09, 21.54], [-5.33, 5.15, 22.15], [-5.37, 3.29, 23.11], [-5.27, 5.18, 25.12], [-5.28, 3.03, 25.23], [-3.5, 3.4, 26.36], [-7.12, -4.11, 6.95], [-1.78, 9.25, 7.75], [-7.12, 4.11, 8.48], [-1.78, 9.25, 9.88], [-7.13, 4.11, 10.62], [-7.12, -4.12, 11.35], [-7.12, 4.11, 12.82], [-7.12, -4.11, 13.54], [-0.0, 0.0, 14.27], [-7.12, -4.11, 15.73], [-0.0, 0.0, 16.45], [-7.12, 4.11, 17.18], [-0.0, 0.0, 18.63], [-7.12, 4.11, 19.36], [-7.12, -4.11, 20.09], [-7.14, 4.11, 21.53], [-7.11, -4.11, 22.25], [-7.1, -6.11, 23.05], [-7.05, -4.01, 24.46], [-0.01, 0.01, 25.13], [-7.36, 4.08, 26.19], [-1.78, 5.14, 6.95], [-1.78, 3.08, 7.75], [-7.12, -2.06, 8.48], [-1.78, 3.08, 9.88], [-7.13, -2.06, 10.62], [-1.78, 5.14, 11.35], [-7.12, -2.06, 12.82], [-1.78, 5.14, 13.54], [-1.78, 3.09, 14.27], [-1.78, 5.14, 15.73], [-1.78, 3.09, 16.45], [-7.12, -2.06, 17.18], [-1.78, 3.09, 18.63], [-7.12, -2.06, 19.36], [-1.78, 5.14, 20.09], [-7.08, -2.07, 21.63], [-1.82, 5.14, 22.31], [-1.77, 3.1, 23.04], [-1.92, 5.12, 24.59], [-1.82, 3.03, 25.16], [-7.25, -2.06, 26.16], [-1.78, -1.03, 6.95], [-3.57, 6.16, 7.75], [-1.78, 7.2, 8.48], [-3.56, 6.17, 9.88], [-1.79, 7.2, 10.62], [-1.78, -1.03, 11.35], [-1.78, 7.2, 12.82], [-1.78, -1.03, 13.54], [-3.56, 6.17, 14.27], [-1.78, -1.03, 15.73], [-3.56, 6.17, 16.45], [-1.78, 7.2, 17.18], [-3.56, 6.17, 18.63], [-1.78, 7.2, 19.36], [-1.78, -1.03, 20.09], [-1.79, 7.2, 21.64], [-1.8, -1.04, 22.24], [-3.66, 6.08, 23.08], [-1.74, -1.08, 24.35], [-3.52, 6.37, 25.26], [-1.7, 7.32, 25.94], [-3.1, 3.74, 54.49], [-4.88, 5.79, 53.97], [-5.76, 3.22, 52.25], [-3.09, 3.74, 50.72], [-4.88, 5.8, 49.77], [-3.1, 3.74, 47.81], [-4.88, 5.8, 46.87], [-5.77, 3.23, 45.26], [-3.1, 3.74, 43.65], [-4.88, 5.8, 42.7], [-3.1, 3.74, 40.75], [-4.88, 5.8, 39.8], [-5.77, 3.23, 38.19], [-3.1, 3.74, 36.58], [-4.88, 5.8, 35.64], [-3.1, 3.74, 33.69], [-4.87, 5.81, 32.92], [-5.06, 4.83, 30.36], [-2.73, 5.66, 28.79], [-2.77, -1.46, 28.15], [-2.21, -0.89, 54.49], [-3.99, 1.17, 53.97], [-4.87, -1.41, 52.25], [-2.2, -0.89, 50.72], [-3.98, 1.17, 49.77], [-2.21, -0.89, 47.81], [-3.99, 1.17, 46.87], [-4.88, -1.4, 45.26], [-2.2, -0.89, 43.65], [-3.98, 1.17, 42.7], [-2.21, -0.89, 40.75], [-3.99, 1.17, 39.8], [-4.88, -1.4, 38.19], [-2.2, -0.89, 36.58], [-3.98, 1.17, 35.64], [-2.21, -0.89, 33.69], [-3.96, 1.14, 32.77], [-5.54, -0.28, 30.75], [-1.43, 1.03, 28.94], [-3.52, 2.93, 28.27], [-6.66, 0.65, 54.49], [-8.44, 2.71, 53.97], [-2.2, 6.31, 52.25], [-6.66, 0.65, 50.72], [-8.44, 2.71, 49.77], [-6.66, 0.66, 47.81], [-8.44, 2.71, 46.87], [-2.21, 6.31, 45.26], [-6.66, 0.66, 43.65], [-8.44, 2.71, 42.7], [-6.66, 0.66, 40.75], [-8.44, 2.71, 39.8], [-2.21, 6.31, 38.19], [-6.66, 0.66, 36.58], [-8.44, 2.71, 35.64], [-6.66, 0.66, 33.69], [-8.46, 2.71, 32.8], [-1.64, 7.95, 30.07], [-5.97, 2.27, 29.47], [-7.57, 4.16, 28.17], [-5.77, -3.97, 54.49], [-7.55, -1.92, 53.97], [-1.31, 1.68, 52.25], [-5.77, -3.97, 50.72], [-7.55, -1.92, 49.77], [-5.77, -3.97, 47.81], [-7.55, -1.92, 46.87], [-1.32, 1.68, 45.26], [-5.77, -3.97, 43.65], [-7.55, -1.92, 42.7], [-5.77, -3.97, 40.75], [-7.55, -1.92, 39.8], [-1.32, 1.68, 38.19], [-5.77, -3.97, 36.58], [-7.55, -1.92, 35.64], [-5.77, -3.97, 33.69], [-7.52, -1.9, 32.73], [-1.26, 1.71, 31.61], [-5.08, -2.52, 29.19], [-7.56, -2.07, 28.15]], "relaxed_positions_A": [[-5.34, -1.03, 6.95], [-5.35, -3.09, 7.75], [-3.56, -2.06, 8.48], [-5.34, -3.09, 9.88], [-3.57, -2.06, 10.62], [-5.34, -1.03, 11.35], [-3.56, -2.06, 12.82], [-5.34, -1.03, 13.54], [-5.34, -3.09, 14.27], [-5.34, -1.03, 15.73], [-5.34, -3.09, 16.45], [-3.56, -2.06, 17.18], [-5.34, -3.09, 18.63], [-3.56, -2.06, 19.36], [-5.34, -1.03, 20.09], [-3.61, -1.96, 21.5], [-5.35, -1.11, 22.35], [-5.25, -3.15, 22.97], [-5.24, -1.27, 24.65], [-5.4, -3.12, 25.53], [-3.02, -1.42, 26.42], [-7.12, 2.06, 6.95], [-7.13, -0.01, 7.75], [-5.34, 1.03, 8.48], [-7.12, -0.0, 9.88], [-5.35, 1.03, 10.62], [-7.12, 2.06, 11.35], [-5.34, 1.03, 12.82], [-7.12, 2.06, 13.54], [-7.12, 0.0, 14.27], [-7.12, 2.06, 15.73], [-7.12, 0.0, 16.45], [-5.34, 1.03, 17.18], [-7.12, 0.0, 18.63], [-5.34, 1.03, 19.36], [-7.12, 2.06, 20.09], [-5.37, 1.09, 21.71], [-7.11, 2.16, 22.3], [-7.14, -0.21, 23.24], [-7.12, 2.04, 24.38], [-7.13, 0.06, 25.27], [-5.35, 0.98, 25.87], [-3.56, 2.06, 6.95], [-3.57, -0.01, 7.75], [-1.78, 1.03, 8.48], [-3.56, -0.0, 9.88], [-1.79, 1.03, 10.62], [-3.56, 2.06, 11.35], [-1.78, 1.03, 12.82], [-3.56, 2.06, 13.54], [-3.56, 0.0, 14.27], [-3.56, 2.06, 15.73], [-3.56, 0.0, 16.45], [-1.78, 1.03, 17.18], [-3.56, 0.0, 18.63], [-1.78, 1.03, 19.36], [-3.56, 2.06, 20.09], [-1.8, 1.05, 21.56], [-3.49, 2.02, 22.25], [-3.53, -0.07, 23.09], [-3.69, 2.14, 24.3], [-3.6, 0.07, 25.16], [-1.8, 1.01, 25.57], [-5.34, 5.14, 6.95], [-5.35, 3.08, 7.75], [-3.56, 4.11, 8.48], [-5.34, 3.08, 9.88], [-3.57, 4.11, 10.62], [-5.34, 5.14, 11.35], [-3.56, 4.11, 12.82], [-5.34, 5.14, 13.54], [-5.34, 3.09, 14.27], [-5.34, 5.14, 15.73], [-5.34, 3.09, 16.45], [-3.56, 4.11, 17.18], [-5.34, 3.09, 18.63], [-3.56, 4.11, 19.36], [-5.34, 5.14, 20.09], [-3.55, 3.98, 21.55], [-5.33, 5.19, 22.16], [-5.49, 3.45, 23.22], [-5.27, 5.36, 25.17], [-5.36, 3.11, 25.25], [-3.57, 3.49, 26.33], [-7.12, -4.11, 6.95], [-1.78, 9.25, 7.75], [-7.12, 4.11, 8.48], [-1.78, 9.25, 9.88], [-7.13, 4.11, 10.62], [-7.12, -4.12, 11.35], [-7.12, 4.11, 12.82], [-7.12, -4.11, 13.54], [0.0, 0.0, 14.27], [-7.12, -4.11, 15.73], [0.0, 0.0, 16.45], [-7.12, 4.11, 17.18], [0.0, 0.0, 18.63], [-7.12, 4.11, 19.36], [-7.12, -4.11, 20.09], [-7.16, 4.07, 21.48], [-7.07, -4.05, 22.3], [-7.15, -6.04, 23.06], [-6.99, -3.95, 24.58], [-0.03, -0.03, 25.12], [-7.24, 3.95, 26.14], [-1.78, 5.14, 6.95], [-1.78, 3.08, 7.75], [-7.12, -2.06, 8.48], [-1.78, 3.08, 9.88], [-7.13, -2.06, 10.62], [-1.78, 5.14, 11.35], [-7.12, -2.06, 12.82], [-1.78, 5.14, 13.54], [-1.78, 3.09, 14.27], [-1.78, 5.14, 15.73], [-1.78, 3.09, 16.45], [-7.12, -2.06, 17.18], [-1.78, 3.09, 18.63], [-7.12, -2.06, 19.36], [-1.78, 5.14, 20.09], [-7.1, -2.04, 21.54], [-1.84, 5.16, 22.37], [-1.7, 3.09, 23.08], [-2.16, 5.16, 24.55], [-1.85, 3.08, 25.16], [-7.42, -1.91, 26.16], [-1.78, -1.03, 6.95], [-3.57, 6.16, 7.75], [-1.78, 7.2, 8.48], [-3.56, 6.17, 9.88], [-1.79, 7.2, 10.62], [-1.78, -1.03, 11.35], [-1.78, 7.2, 12.82], [-1.78, -1.03, 13.54], [-3.56, 6.17, 14.27], [-1.78, -1.03, 15.73], [-3.56, 6.17, 16.45], [-1.78, 7.2, 17.18], [-3.56, 6.17, 18.63], [-1.78, 7.2, 19.36], [-1.78, -1.03, 20.09], [-1.67, 7.23, 21.66], [-1.78, -1.09, 22.31], [-3.63, 6.12, 22.68], [-1.61, -1.31, 24.38], [-3.48, 6.35, 25.76], [-1.59, 7.33, 26.08], [-3.14, 3.89, 54.36], [-4.91, 5.94, 53.84], [-5.8, 3.37, 52.12], [-3.13, 3.89, 50.58], [-4.91, 5.95, 49.63], [-3.13, 3.89, 47.68], [-4.91, 5.95, 46.74], [-5.8, 3.38, 45.13], [-3.13, 3.89, 43.51], [-4.91, 5.95, 42.57], [-3.13, 3.89, 40.62], [-4.91, 5.95, 39.67], [-5.8, 3.38, 38.06], [-3.13, 3.89, 36.45], [-4.91, 5.95, 35.5], [-3.13, 3.89, 33.55], [-4.91, 5.97, 32.71], [-5.31, 4.67, 30.35], [-2.89, 5.72, 28.75], [-2.78, -1.2, 28.35], [-2.24, -0.74, 54.36], [-4.02, 1.32, 53.84], [-4.91, -1.25, 52.12], [-2.24, -0.74, 50.58], [-4.02, 1.32, 49.63], [-2.24, -0.74, 47.68], [-4.02, 1.32, 46.74], [-4.91, -1.25, 45.13], [-2.24, -0.74, 43.51], [-4.02, 1.32, 42.57], [-2.24, -0.74, 40.62], [-4.02, 1.32, 39.67], [-4.91, -1.25, 38.06], [-2.24, -0.74, 36.45], [-4.02, 1.32, 35.5], [-2.24, -0.74, 33.55], [-3.99, 1.28, 32.61], [-5.49, -0.5, 30.8], [-1.39, 1.21, 28.8], [-3.6, 2.95, 28.24], [-6.7, 0.8, 54.36], [-8.48, 2.86, 53.84], [-2.24, 6.46, 52.12], [-6.69, 0.81, 50.58], [-8.47, 2.86, 49.63], [-6.7, 0.81, 47.68], [-8.48, 2.86, 46.74], [-2.24, 6.46, 45.13], [-6.69, 0.81, 43.51], [-8.47, 2.86, 42.57], [-6.7, 0.81, 40.62], [-8.48, 2.86, 39.67], [-2.24, 6.46, 38.06], [-6.69, 0.81, 36.45], [-8.47, 2.86, 35.5], [-6.7, 0.81, 33.55], [-8.5, 2.87, 32.66], [-1.53, 7.79, 30.18], [-6.0, 2.01, 29.22], [-7.56, 3.96, 28.12], [-5.81, -3.82, 54.36], [-7.59, -1.77, 53.84], [-1.34, 1.83, 52.12], [-5.8, -3.82, 50.58], [-7.58, -1.76, 49.63], [-5.8, -3.82, 47.68], [-7.58, -1.77, 46.74], [-1.35, 1.83, 45.13], [-5.8, -3.82, 43.51], [-7.58, -1.76, 42.57], [-5.8, -3.82, 40.62], [-7.58, -1.77, 39.67], [-1.35, 1.83, 38.06], [-5.8, -3.82, 36.45], [-7.58, -1.76, 35.5], [-5.8, -3.82, 33.55], [-7.57, -1.76, 32.52], [-1.33, 1.81, 31.54], [-5.14, -2.61, 28.74], [-7.73, -2.03, 28.19]], "largest_force_eV_per_A": 0.046}, "notes_on_the_results": {"warnings": ["The slab of Mg₃Sb₂ carries a field, by which its levels are put 0.15 eV higher at the interface than in its middle. The values are less sure for that.", "The joined cell has rearranged, moving an atom of Sb in Mg₃Sb₂ by 2.2 Å, and another search could end elsewhere.", "Alone, the slab of Mg₃Sb₂ has rearranged, moving an atom of Sb by 2.8 Å. Its bare levels are that slab's, and the work is measured against it."]}, "run_times": ["structure search with the learned potential PET-MAD and D3 (227 atoms): 537 s on 16 vCPUs (AMD EPYC).", "r²SCAN+rVV10 potentials and edges of a bulk crystal in our DFT code, 2 runs (3 to 5 atoms): 7 to 9 s each on 16 vCPUs (AMD EPYC, Intel Xeon).", "HSE06 band edges of a bulk crystal in our DFT code, 2 runs (3 to 5 atoms): 8 s each on 16 vCPUs (AMD EPYC, Intel Xeon).", "r²SCAN+rVV10 relaxation of a slab in our DFT code, 3 runs (80 to 227 atoms): 52 to 3,575 s each on 16 vCPUs (AMD EPYC, Intel Xeon).", "r²SCAN+rVV10 single point of a slab in our DFT code (227 atoms): 760 s on 60 vCPUs (Intel Xeon).", "r²SCAN+rVV10 single point of a slab in our DFT code, 2 runs (80 to 147 atoms): 133 to 269 s each on 16 vCPUs (AMD EPYC, Intel Xeon)."]}